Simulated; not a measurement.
{"formula": "Sm5O4(SeO3)2Cl3", "space_group": "C2/m", "property": "refractive index and optical absorption", "method": {"name": "r²SCAN by independent particles, moved to HSE06's gap, without excitons, local fields, phonons or spin–orbit coupling", "program": "our DFT code", "known_error": "We have no test with 4f electrons held in the core, and in our tests on 54 other crystals with direct gaps over 1.2 eV, it missed the refractive index measured below the gap by 3% on average."}, "notes": ["Local fields, which are strong in a molecule or a molecular ion, would lower the index most along its bonds, and can halve the birefringence. The 4f electrons of Sm are held in the core, so every transition from or to them is missing, and the real crystal can absorb light below these onsets.", "The remaining notes are on the crystal's structure and ground state.", "Sm is calculated as trivalent, with its 4f electrons held in the core, so their moment and levels are left out. Its PAW file is pslibrary's, regenerated with an added f projector that was set by agreement with VASP.", "Sm's empty 4f level may really lie below the conduction band, and narrow the gap.", "The gap in r²SCAN is usually too narrow, unless a real 4f level lies inside it."], "values": {"refractive_index_at_long_wavelengths": 1.89, "electronic_permittivity": 3.59, "refractive_index_at_589_nm": 1.93, "refractive_index_at_589_nm_by_polarisation": {"at 27° from c": 1.87, "along b": 1.93, "at 27° from a": 1.98}, "birefringence_at_long_wavelengths": 0.102, "birefringence_at_589_nm": 0.109, "abbe_number": 41, "onset_of_direct_absorption_at_1_per_μm_eV": 5.61, "onset_above_band_gap_eV": 0.29, "onset_of_direct_absorption_at_10_per_μm_eV": 5.93, "direct_absorption_at_589_nm_per_μm": 0, "efficiency_of_an_ideal_solar_cell_0.5_μm_thick_by_direct_absorption_percent": 0.0}, "structure": {"cell": {"a": 12.499, "b": 5.524, "c": 9.922, "beta": 89.97}, "sites": [["Sm", "2a", 0, 0, 0], ["Sm", "4i", 0.2889, 0, 0.8938], ["Sm", "4i", 0.3976, 0, 0.2386], ["Se", "4i", 0.0894, 0, 0.3138], ["Cl", "2d", 0, 0.5, 0.5], ["Cl", "4i", 0.166, 0, 0.6464], ["O", "4i", 0.2192, 0, 0.2764], ["O", "8j", 0.0526, 0.2356, 0.2069], ["O", "8j", 0.1449, 0.2542, 0.9404]], "relaxed_in": "r²SCAN", "starting_structure": "a guess, made by putting other elements into another crystal's structure, and relaxing or resizing it with learned potentials"}, "ground_state": {"method": "r²SCAN", "program": "our DFT code", "energy_above_hull_meV_per_atom": 6, "magnetic_order_without_4f_moments": "none"}, "notes_on_the_results": {"notes": ["Every transition is moved up by 1.06 eV, which makes the least direct gap 5.37 eV, as in HSE06. The band gap in HSE06 is 5.32 eV, and without phonons nothing is absorbed between the two.", "The transition across r²SCAN's least direct gap, at Γ, is forbidden or nearly so: its Kane energy 2|p|²/m is under 0.01 eV. The first transition at that point whose mean Kane energy is 1 eV or more lies 1.70 eV higher.", "Some polarisation reaches 1 per μm at 5.59 eV, and at 5.79 eV all of them do, a spread of 0.20 eV. The first polarisation lies along b and the last at 27° from c, 90° apart.", "Up to 12 eV, the mean ε₂, smoothed by 0.1 eV, has peaks of 5.6 at 9.1 eV and 4.8 at 11.5 eV.", "The onsets share the error of HSE06's gap. In our tests on crystals other than halides to which it gave 4 to 6 eV, HSE06 missed 14 measured band gaps by 0.4 eV on average, nearly always too narrow, and 28 edges of absorption by as much, either way."]}, "run_times": {"this_property": ["Our DFT code, HSE06 single point with band energies (20 atoms, 24 k-points, bands at 5 k-points): 4.0 min on 16 vCPUs (Intel Xeon).", "Our DFT code, r²SCAN single point with independent-particle optics (20 atoms, 64 k-points, 178 bands, k·p interpolation between the k-points): 1.8 min on 4 vCPUs (Intel Xeon).", "Our DFT code, r²SCAN single point with independent-particle optics (20 atoms, 64 k-points, 1 k-point for the optics, 63 empty bands): 39 s on 4 vCPUs (Intel Xeon).", "Together these used 74 vCPU-minutes."]}}